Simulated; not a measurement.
{"property": "local vibrational modes of a defect", "host": "anatase TiO₂", "formula": "TiO2", "defect": "Al on a site of Ti paired with N on a site of O", "symbol": "Al_Ti–N_O", "charge": "+1", "space_group_of_the_host": "I4_1/amd", "series": ["Local modes of N on a site of O paired with another defect, in anatase TiO₂", "Local modes of Al_Ti–N_O in anatase TiO₂, by charge", "Local modes of Al_Ti–N_O(+1) across hosts"], "method": "Every value is calculated by DFT, and not measured, in the plane-wave PAW program VASP 6.6.1, and is in the meta-GGA r²SCAN unless it's under another method's name. The cell has 72 sites, on the lattice of r²SCAN in our DFT code, with one mean-value k-point, a cutoff of 500 eV and the PAW files Al, N_GW_new, O_GW_new and Ti_sv_GW. Its charge has a uniform background, and its forces no correction for that. Each run began with a rough one in PBEsol, from neutral atoms, whose mismatch in charge can set off a BRMIX warning there. The form and spin that it starts from were the lowest at this charge in HSE06, in a search of many sites, shapes and spins in our DFT code, on an earlier build, in which this charge is stable for some Fermi levels. That leaves out states whose carrier spreads into the host's bands. Such a search misses a lower form in about 4% of cases. r²SCAN relaxed that start, and moved each light atom (N#2 and Al#1) by ±0.02 Å along three axes. The other force constants began as the perfect supercell's in r²SCAN, with guessed springs for new bonds. Those that a local mode needs were then calculated, by further moves along it, until at least 95% of it lay along calculated moves. That analysis is by our own code. To compare methods, the screened hybrid HSE06 and the GGAs PBEsol and RPBE were each set to relax the defect in that cell, and to move it there along the highest of those modes, up to three (only the highest of a degenerate set), allowing for a small change in their shape. All keep that one lattice. Each method's own would change its values. There is no dispersion term, spin–orbit coupling, temperature or zero-point expansion of the lattice.", "lab_check": "For modes of heavier atoms, r²SCAN passed a check against 45 measured lines in semiconductors, with none in an oxide. It found no mode for one. Its harmonic values of the rest were 2.0% off on average and 9% at worst, and its changes between defects in one host were 8% off, with the right sign in 269 of the 270 that were over 3%. HSE06 was about 2% off, and PBEsol and RPBE 3 to 4% too low. Over both H and heavier atoms, 45 isotope shifts were 4.6% off. Most of the measured lines were read in abstracts, reviews and tables, and no mode in a gap of the host's bands was among them.", "known_error": "In 95 defects in oxides, nitrides and other crystals with wide gaps, a cell of about twice this size changed local modes by 0.5% on average and 2.6% at most, but for one that relaxed otherwise. A 2×2×2 k-mesh changed those of about 120 defects by 0.2% on average and 3% at most. Harder PAW files at 950 eV changed 115 defects' modes by 0.5% on average and 7% at most. Moving every atom changed three defects' by at most 0.2%. A mode near a band's edge can count as local in one cell and not in another, and one can be missed if it's weakly localised, above all in a gap, or if it lies mostly on a displaced neighbour. Under 1,000 cm⁻¹ HSE06's values, which come from its forces, are now and then rough. ", "definitions": "A local mode here lies outside the perfect crystal's phonon bands (over 1% above their top, or in a gap and 2.5% clear of them), and has at least 30% of its kinetic energy on the light atoms and their neighbours. The defect's other atoms may have modes of their own, which are given apart, and only where they were calculated and lie over 2% above the bands. The point group is that of the atoms within about 3 Å of the defect, to 0.05 Å. Modes that it makes degenerate are given as one, at their mean, since the cell's shape and its k-points can split them, and can lower the point group too. Wavenumbers are harmonic unless they're called anharmonic, and are for each element's commonest isotope. Whether a mode shows in infrared absorption or Raman scattering isn't calculated. A light atom's force constants and own wavenumbers are with every other atom held, along its three principal axes, and aren't lines of a spectrum. Its quartiles are those of the wavenumbers among which its kinetic energy along that axis is shared once all atoms move. Inside the host's bands these are rough, since they rest mostly on the perfect crystal's force constants, and are no sharp lines. A small v is a vacancy.", "notes": ["In the search this charge was stable over less than 0.15 eV of Fermi levels in HSE06, so it may not occur in equilibrium."], "structure_in_r²SCAN": {"shape": "One Al lies 0.47 Å from a 6-fold site of Ti, with 4 O at 1.77 to 1.89 Å and 1 N at 1.88 Å. One N lies between the sites, with 1 O at 1.34 Å, 1 Al at 1.88 Å and 1 Ti at 1.95 Å. A 3-fold site of O is empty, 2.35 Å from the Al and 1.29 Å from the N. Those two atoms are 1.88 Å apart.", "point_group": "C1, but within 0.15 Å of Cs", "atoms_Å": {"Al#1": "0.000 0.000 0.000", "N#2": "0.001 -1.165 -1.474", "O#3": "0.008 -0.441 -2.601", "O#4": "0.020 1.575 -0.802", "O#5": "0.007 -0.263 1.768", "O#6": "-1.856 -0.222 0.153", "O#7": "1.861 -0.270 0.148", "Ti#8": "0.012 -2.442 -2.951"}, "largest_force_left_eV/Å": 0.009}, "electrons_in_r²SCAN": {"net_spin_μB": 1, "moments_in_the_atoms'_spheres_μB": {"N#2": 0.48, "O#3": 0.25}, "least_gap_within_one_spin_at_the_k_point_eV": 1.84, "energies_of_other_net_spins_above_it_unrelaxed_eV": {"3 μB": 2.87}}, "top_of_the_host's_phonon_bands_in_r²SCAN": "886 cm⁻¹, from the force constants of a perfect cell of 162 sites. Those lack the long-range field of the longest longitudinal optical waves, which may lie higher, or in a gap. Without that field a gap among the optical bands can also close, and a mode in it then isn't listed.", "local_modes": [{"r²SCAN_wavenumber_cm⁻¹": 1152, "degeneracy": 1, "lies": "30% above the host's phonon bands", "motion": "It mainly stretches O#3–N#2.", "shares_of_its_kinetic_energy": {"N#2": 0.5, "O#3": 0.48}, "moves_for_a_longest_of_1": {"Al#1": "0.00 -0.05 -0.02", "N#2": "0.00 -0.36 0.93", "O#3": "0.00 0.56 -0.72"}, "changes_of_bonds_with_those_moves": {"N#2–O#3": 1.89, "Al#1–N#2": -0.55, "N#2–Ti#8": 0.5}, "direction_of_N#2's_move": "21° from the c axis", "isotopes_in_r²SCAN": [{"change": "¹⁵N in place of ¹⁴N at N#2", "wavenumber_cm⁻¹": 1132, "shift_cm⁻¹": -19.4}, {"change": "¹⁸O in place of ¹⁶O at O#3", "wavenumber_cm⁻¹": 1121, "shift_cm⁻¹": -30.9}], "by_method_cm⁻¹": {"r²SCAN": 1152, "HSE06": 1234, "PBEsol": 1181, "RPBE": 1130}, "methods'_range_as_%_of_their_mean": 8.9}], "light_atoms_in_r²SCAN": [{"atom": "N#2", "neighbours_Å": {"O#3": 1.339, "Al#1": 1.879, "Ti#8": 1.953}, "principal_axes": [{"axis": "0.00 -0.03 -1.00", "force_constant_eV/Å²": 39.1, "own_wavenumber_cm⁻¹": 872, "quartiles_cm⁻¹": [270, 840, 1150]}, {"axis": "0.00 -1.00 0.03", "force_constant_eV/Å²": 25.1, "own_wavenumber_cm⁻¹": 698, "quartiles_cm⁻¹": [250, 810, 840]}, {"axis": "1.00 0.00 0.00", "force_constant_eV/Å²": 4.52, "own_wavenumber_cm⁻¹": 296, "quartiles_cm⁻¹": [220, 300, 320]}]}, {"atom": "Al#1", "neighbours_Å": {"O#4": 1.768, "O#5": 1.788, "O#6": 1.875, "N#2": 1.879, "O#7": 1.886}, "principal_axes": [{"axis": "0.00 -0.24 0.97", "force_constant_eV/Å²": 32.4, "own_wavenumber_cm⁻¹": 571, "quartiles_cm⁻¹": [360, 510, 680]}, {"axis": "0.00 0.97 0.24", "force_constant_eV/Å²": 22.4, "own_wavenumber_cm⁻¹": 475, "quartiles_cm⁻¹": [340, 420, 490]}, {"axis": "1.00 0.00 0.00", "force_constant_eV/Å²": 15.4, "own_wavenumber_cm⁻¹": 394, "quartiles_cm⁻¹": [290, 370, 460]}]}], "bonds_by_method_Å": {"N#2–O#3": {"r²SCAN": 1.339, "HSE06": 1.323, "PBEsol": 1.327, "RPBE": 1.346}, "mean from Al#1 to O#4 and O#5": {"r²SCAN": 1.778, "HSE06": 1.778, "PBEsol": 1.788, "RPBE": 1.786}}, "host_crystal": {"primitive_cell_Å": ["-3.7775 0.0000 0.0000", "0.0000 -3.7775 0.0000", "1.8888 1.8888 4.7904"], "supercell_matrices": {"72 sites": [[-1, -1, -2], [-2, 2, 0], [3, 1, 1]]}}, "run_times": ["r²SCAN relaxation, force constants and local modes, in VASP, in the small cell (72 atoms): 5,464 s on 16 vCPUs (AMD EPYC).", "HSE06 relaxation and displacements, in VASP, in the small cell (72 atoms): 7,375 s on 32 vCPUs (AMD EPYC).", "PBEsol relaxation and displacements, in VASP, in the small cell (72 atoms): 1,765 s on 16 vCPUs (AMD EPYC).", "RPBE relaxation and displacements, in VASP, in the small cell (72 atoms): 2,926 s on 16 vCPUs (AMD EPYC).", "r²SCAN single point at another spin, in VASP, in the small cell (72 atoms): 444 s on 16 vCPUs (AMD EPYC)."]}